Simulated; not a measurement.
{"formula": "Ca2GeB2O7", "space_group": "P-42_1m", "property": "infrared spectrum", "method": {"name": "r²SCAN, from the harmonic vibrations at Γ and the Born charges", "program": "dft", "known_error": "In our tests of r²SCAN on 200 measured infrared and Raman lines of 41 crystals, half of the frequencies were within 1.6% and nine in ten within 7%, soft ones worst, but no intensity was compared with a measurement."}, "notes": ["By symmetry, the optical modes are 10A1 + 7B1, seen in Raman spectra alone; 10B2 + 18E, seen in both Raman and infrared spectra; and 6A2, seen in neither.", "Only a few kinds of bond are examined in naming a mode's motion, so it may also stretch others.", "The lines are at their harmonic, transverse frequencies. Stability away from Γ wasn't calculated. Intensities are areas, averaged over directions and for a mole of the formula as it's written. A relative one has the largest as 100, and is null where symmetry forbids the line. Brackets give the direction of the field that is absorbed. Only the main shares of the kinetic energy are given.", "The remaining notes are on the crystal's structure and ground state.", "The gap in r²SCAN is typically 20 to 30% too narrow, by our tests."], "caution": "Some of these results are doubtful; see the notes after them.", "values": {"infrared_active_lines": 28, "strongest_line_cm-1": 647, "its_intensity_km_per_mol": 2197, "total_intensity_km_per_mol": 9735, "highest_polar_longitudinal_frequency_cm-1": 1308, "lines": [{"frequency_cm-1": 136, "symmetry": "E (⊥ c)", "relative_intensity": 0, "raman_active": true, "kinetic_energy": "O 44%, Ca 27%, Ge 26%"}, {"frequency_cm-1": 143, "symmetry": "B1", "relative_intensity": null, "raman_active": true, "kinetic_energy": "Ca 55%, Ge 31%"}, {"frequency_cm-1": 176, "symmetry": "E (⊥ c)", "relative_intensity": 5, "raman_active": true, "kinetic_energy": "Ca 81%"}, {"frequency_cm-1": 189, "symmetry": "A1", "relative_intensity": null, "raman_active": true, "kinetic_energy": "Ca 99%"}, {"frequency_cm-1": 191, "symmetry": "B1", "relative_intensity": null, "raman_active": true, "kinetic_energy": "Ge 46%, Ca 36%, O 18%"}, {"frequency_cm-1": 199, "symmetry": "A2", "relative_intensity": null, "raman_active": false, "kinetic_energy": "Ca 66%, O 33%"}, {"frequency_cm-1": 210, "symmetry": "E (⊥ c)", "relative_intensity": 12, "raman_active": true, "kinetic_energy": "O 43%, Ge 41%"}, {"frequency_cm-1": 225, "symmetry": "A1", "relative_intensity": null, "raman_active": true, "kinetic_energy": "O 48%, Ca 44%"}, {"frequency_cm-1": 225, "symmetry": "B1", "relative_intensity": null, "raman_active": true, "kinetic_energy": "O 86%"}, {"frequency_cm-1": 228, "symmetry": "B2 (∥ c)", "relative_intensity": 11, "raman_active": true, "kinetic_energy": "Ca 56%, Ge 23%, O 21%"}, {"frequency_cm-1": 230, "symmetry": "E (⊥ c)", "relative_intensity": 16, "raman_active": true, "kinetic_energy": "Ca 56%, O 40%"}, {"frequency_cm-1": 243, "symmetry": "A2", "relative_intensity": null, "raman_active": false, "kinetic_energy": "O 56%, Ca 30%"}, {"frequency_cm-1": 256, "symmetry": "E (⊥ c)", "relative_intensity": 6, "raman_active": true, "kinetic_energy": "O 61%, Ca 26%"}, {"frequency_cm-1": 282, "symmetry": "B2 (∥ c)", "relative_intensity": 8, "raman_active": true, "kinetic_energy": "O 32%, Ge 31%, Ca 29%"}, {"frequency_cm-1": 283, "symmetry": "E (⊥ c)", "relative_intensity": 3, "raman_active": true, "kinetic_energy": "O 62%, Ca 20%"}, {"frequency_cm-1": 291, "symmetry": "A1", "relative_intensity": null, "raman_active": true, "kinetic_energy": "O 65%, Ca 20%, B 15%", "motion": "shifts B₂O₇ groups"}, {"frequency_cm-1": 304, "symmetry": "E (⊥ c)", "relative_intensity": 7, "raman_active": true, "kinetic_energy": "O 55%, Ca 37%"}, {"frequency_cm-1": 326, "symmetry": "A2", "relative_intensity": null, "raman_active": false, "kinetic_energy": "O 98%", "motion": "bends B₂O₇ groups"}, {"frequency_cm-1": 334, "symmetry": "A1", "relative_intensity": null, "raman_active": true, "kinetic_energy": "O 76%, Ca 22%", "motion": "bends B₂O₇ groups"}, {"frequency_cm-1": 336, "symmetry": "B2 (∥ c)", "relative_intensity": 1, "raman_active": true, "kinetic_energy": "O 63%, Ca 28%", "motion": "bends B₂O₇ groups"}, {"frequency_cm-1": 347, "symmetry": "E (⊥ c)", "relative_intensity": 3, "raman_active": true, "kinetic_energy": "O 63%, Ge 27%"}, {"frequency_cm-1": 348, "symmetry": "B2 (∥ c)", "relative_intensity": 17, "raman_active": true, "kinetic_energy": "Ca 48%, O 47%"}, {"frequency_cm-1": 374, "symmetry": "A1", "relative_intensity": null, "raman_active": true, "kinetic_energy": "O 85%", "motion": "bends B₂O₇ groups"}, {"frequency_cm-1": 383, "symmetry": "B1", "relative_intensity": null, "raman_active": true, "kinetic_energy": "O 97%", "motion": "bends B₂O₇ groups"}, {"frequency_cm-1": 386, "symmetry": "E (⊥ c)", "relative_intensity": 18, "raman_active": true, "kinetic_energy": "O 86%", "motion": "bends B₂O₇ groups"}, {"frequency_cm-1": 423, "symmetry": "E (⊥ c)", "relative_intensity": 33, "raman_active": true, "kinetic_energy": "O 88%", "motion": "bends B₂O₇ groups"}, {"frequency_cm-1": 452, "symmetry": "B2 (∥ c)", "relative_intensity": 0, "raman_active": true, "kinetic_energy": "O 83%", "motion": "bends B₂O₇ groups"}, {"frequency_cm-1": 496, "symmetry": "E (⊥ c)", "relative_intensity": 0, "raman_active": true, "kinetic_energy": "O 78%"}, {"frequency_cm-1": 520, "symmetry": "A2", "relative_intensity": null, "raman_active": false, "kinetic_energy": "O 99%", "motion": "bends B₂O₇ groups"}, {"frequency_cm-1": 542, "symmetry": "B1", "relative_intensity": null, "raman_active": true, "kinetic_energy": "O 87%"}, {"frequency_cm-1": 569, "symmetry": "A1", "relative_intensity": null, "raman_active": true, "kinetic_energy": "O 98%", "motion": "bends B₂O₇ groups"}, {"frequency_cm-1": 580, "symmetry": "B2 (∥ c)", "relative_intensity": 3, "raman_active": true, "kinetic_energy": "O 94%", "motion": "bends B₂O₇ groups"}, {"frequency_cm-1": 598, "symmetry": "E (⊥ c)", "relative_intensity": 2, "raman_active": true, "kinetic_energy": "O 81%, B 15%", "motion": "bends B₂O₇ groups"}, {"frequency_cm-1": 647, "symmetry": "E (⊥ c)", "relative_intensity": 100, "raman_active": true, "kinetic_energy": "B 64%, O 35%"}, {"frequency_cm-1": 657, "symmetry": "B1", "relative_intensity": null, "raman_active": true, "kinetic_energy": "B 77%, O 23%"}, {"frequency_cm-1": 690, "symmetry": "A2", "relative_intensity": null, "raman_active": false, "kinetic_energy": "O 57%, B 43%", "motion": "bends B₂O₇ groups"}, {"frequency_cm-1": 719, "symmetry": "E (⊥ c)", "relative_intensity": 52, "raman_active": true, "kinetic_energy": "O 63%, B 35%"}, {"frequency_cm-1": 725, "symmetry": "B1", "relative_intensity": null, "raman_active": true, "kinetic_energy": "O 78%", "motion": "bends B₂O₇ groups"}, {"frequency_cm-1": 752, "symmetry": "A1", "relative_intensity": null, "raman_active": true, "kinetic_energy": "O 89%", "motion": "stretches B–O symmetrically"}, {"frequency_cm-1": 758, "symmetry": "B2 (∥ c)", "relative_intensity": 2, "raman_active": true, "kinetic_energy": "O 91%", "motion": "stretches B–O symmetrically"}, {"frequency_cm-1": 761, "symmetry": "E (⊥ c)", "relative_intensity": 2, "raman_active": true, "kinetic_energy": "O 57%, B 28%", "motion": "stretches Ge–O"}, {"frequency_cm-1": 792, "symmetry": "E (⊥ c)", "relative_intensity": 18, "raman_active": true, "kinetic_energy": "O 88%", "motion": "bends B₂O₇ groups"}, {"frequency_cm-1": 827, "symmetry": "A1", "relative_intensity": null, "raman_active": true, "kinetic_energy": "O 81%, B 19%", "motion": "bends B₂O₇ groups"}, {"frequency_cm-1": 828, "symmetry": "B2 (∥ c)", "relative_intensity": 2, "raman_active": true, "kinetic_energy": "O 90%", "motion": "bends B₂O₇ groups"}, {"frequency_cm-1": 867, "symmetry": "A2", "relative_intensity": null, "raman_active": false, "kinetic_energy": "O 56%, B 42%", "motion": "stretches B–O antisymmetrically"}, {"frequency_cm-1": 911, "symmetry": "A1", "relative_intensity": null, "raman_active": true, "kinetic_energy": "B 69%, O 30%", "motion": "stretches B–O"}, {"frequency_cm-1": 921, "symmetry": "B2 (∥ c)", "relative_intensity": 10, "raman_active": true, "kinetic_energy": "B 84%", "motion": "stretches B–O"}, {"frequency_cm-1": 1035, "symmetry": "E (⊥ c)", "relative_intensity": 17, "raman_active": true, "kinetic_energy": "O 79%, B 18%", "motion": "stretches B–O antisymmetrically"}, {"frequency_cm-1": 1139, "symmetry": "E (⊥ c)", "relative_intensity": 10, "raman_active": true, "kinetic_energy": "B 70%, O 30%", "motion": "stretches B–O antisymmetrically"}, {"frequency_cm-1": 1184, "symmetry": "A1", "relative_intensity": null, "raman_active": true, "kinetic_energy": "B 73%, O 27%", "motion": "stretches B–O"}, {"frequency_cm-1": 1201, "symmetry": "B2 (∥ c)", "relative_intensity": 82, "raman_active": true, "kinetic_energy": "B 74%, O 26%", "motion": "stretches B–O"}]}, "structure": {"cell": {"a": 7.247, "c": 4.814}, "sites": [["Ca", "4e", 0.1595, 0.6595, 0.4907], ["Ge", "2a", 0, 0, 0], ["B", "4e", 0.3687, 0.8687, 0.0459], ["O", "2c", 0, 0.5, 0.838], ["O", "4e", 0.355, 0.855, 0.76], ["O", "8f", 0.0792, 0.1851, 0.7978]], "relaxed_in": "r²SCAN", "starting_structure": "a guess, made by putting other elements into another crystal's structure, and relaxing or resizing it with learned potentials"}, "ground_state": {"method": "r²SCAN", "program": "dft", "energy_above_hull_meV_per_atom": 0, "magnetic_order": "none"}, "notes_on_the_results": {"notes": ["The second strongest line, at 1201 cm⁻¹, is 82% as strong as the strongest, so a small error could make them change places.", "The Born charges, as means over directions and each element's atoms, are 2.43 for Ca, 3.34 for Ge, 2.54 for B and −1.90 for O. A line's dipole needn't follow from the mean Born charges, since their principal values run from −2.92 to −1.40 for O."]}, "run_times": {"this_property": ["r²SCAN DFPT Γ-point phonons, permittivity and Born charges with their ground state (24 atoms, 48 k-points, further k-points of its own for the field's response): 35 s on 16 vCPUs (AMD EPYC)."]}}